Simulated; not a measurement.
{"property": "local vibrational modes of a defect", "host": "α-quartz SiO₂", "formula": "SiO2", "defect": "F on a site of O paired with a vacancy of O", "symbol": "F_O–v_O", "charge": "0", "space_group_of_the_host": "P3_221", "series": ["Local modes of F on a site of O paired with another defect, in α-quartz SiO₂", "Local modes of F_O–v_O in α-quartz SiO₂, by charge", "Local modes of F_O–v_O(0) across hosts"], "method": "Every value is calculated by DFT, and not measured, in the plane-wave PAW program VASP 6.6.1, and is in the meta-GGA r²SCAN unless it's under another method's name. The cell has 72 sites, on the lattice of r²SCAN in our DFT code, with one mean-value k-point, a cutoff of 500 eV and the PAW files F_GW_new, O_GW_new and Si. Each run began with a rough one in PBEsol. The form and spin that it starts from were the lowest at this charge in HSE06, in a search of many sites, shapes and spins in our DFT code, on an earlier build, in which this charge is stable for some Fermi levels. That leaves out states whose carrier spreads into the host's bands. Such a search misses a lower form in about 4% of cases. r²SCAN relaxed that start, and moved the light atom (F#1) by ±0.02 Å along three axes. The other force constants began as the perfect supercell's in r²SCAN, with guessed springs for new bonds. Those that a local mode needs were then calculated, by further moves along it, until at least 95% of it lay along calculated moves. That analysis is by our own code. To compare methods, the screened hybrid HSE06 and the GGAs PBEsol and RPBE were each set to relax the defect in that cell, and to move it there along the highest of those modes, up to three (only the highest of a degenerate set), allowing for a small change in their shape. All keep that one lattice. Each method's own would change its values. There is no dispersion term, spin–orbit coupling, temperature or zero-point expansion of the lattice.", "lab_check": "For modes of heavier atoms, r²SCAN passed a check against 45 measured lines in semiconductors, with none in an oxide. It found no mode for one. Its harmonic values of the rest were 2.0% off on average and 9% at worst, and its changes between defects in one host were 8% off, with the right sign in 269 of the 270 that were over 3%. HSE06 was about 2% off, and PBEsol and RPBE 3 to 4% too low. Over both H and heavier atoms, 45 isotope shifts were 4.6% off. Most of the measured lines were read in abstracts, reviews and tables, and no mode in a gap of the host's bands was among them.", "known_error": "In 95 defects in oxides, nitrides and other crystals with wide gaps, a cell of about twice this size changed local modes by 0.5% on average and 2.6% at most, but for one that relaxed otherwise. A 2×2×2 k-mesh changed those of about 120 defects by 0.2% on average and 3% at most. Harder PAW files at 950 eV changed 115 defects' modes by 0.5% on average and 7% at most. Moving every atom changed three defects' by at most 0.2%. A mode near a band's edge can count as local in one cell and not in another, and one can be missed if it's weakly localised, above all in a gap, or if it lies mostly on a displaced neighbour. Under 1,000 cm⁻¹ HSE06's values, which come from its forces, are now and then rough. ", "definitions": "A local mode here lies outside the perfect crystal's phonon bands (over 1% above their top, or in a gap and 2.5% clear of them), and has at least 30% of its kinetic energy on the light atoms and their neighbours. The defect's other atoms may have modes of their own, which are given apart, and only where they were calculated and lie over 2% above the bands. The point group is that of the atoms within about 3 Å of the defect, to 0.05 Å. Modes that it makes degenerate are given as one, at their mean, since the cell's shape and its k-points can split them, and can lower the point group too. Wavenumbers are harmonic unless they're called anharmonic, and are for each element's commonest isotope. Whether a mode shows in infrared absorption or Raman scattering isn't calculated. A light atom's force constants and own wavenumbers are with every other atom held, along its three principal axes, and aren't lines of a spectrum. Its quartiles are those of the wavenumbers among which its kinetic energy along that axis is shared once all atoms move. Inside the host's bands these are rough, since they rest mostly on the perfect crystal's force constants, and are no sharp lines. A small v is a vacancy.", "structure_in_r²SCAN": {"shape": "One Si lies between the sites, with 2 O at 1.65 to 1.66 Å and 1 Si at 2.41 Å. One F lies on a 2-fold site of O, with 1 Si at 1.59 Å. A 2-fold site of O is empty, 1.05 Å from the Si and 2.73 Å from the F. A 4-fold site of Si is empty, 1.16 Å from the Si and 1.77 Å from the F. The two empty sites are 1.62 Å apart. Those two atoms are 2.81 Å apart.", "point_group": "C1", "atoms_Å": {"F#1": "0.000 0.000 0.000", "Si#2": "-0.019 -1.041 -1.196", "Si#3": "1.931 1.615 1.248"}, "largest_force_left_eV/Å": 0.009}, "electrons_in_r²SCAN": {"net_spin_μB": 1, "moments_in_the_atoms'_spheres_μB": {"Si#3": 0.25}, "least_gap_within_one_spin_at_the_k_point_eV": 3.41, "energies_of_other_net_spins_above_it_unrelaxed_eV": {"3 μB": 5.99}}, "top_of_the_host's_phonon_bands_in_r²SCAN": "1226 cm⁻¹, from the force constants of a perfect cell of 144 sites. Those lack the long-range field of the longest longitudinal optical waves, which may lie higher, or in a gap. Without that field a gap among the optical bands can also close, and a mode in it then isn't listed.", "local_modes": [{"r²SCAN_wavenumber_cm⁻¹": 911, "degeneracy": 1, "lies": "in the gap between the host's phonon bands, from 861 to 1062 cm⁻¹, but so near them that the longest longitudinal optical waves, which the cell lacks, may reach it", "motion": "It mainly stretches Si#2–F#1.", "shares_of_its_kinetic_energy": {"F#1": 0.47, "Si#2": 0.44}, "moves_for_a_longest_of_1": {"F#1": "0.01 0.66 0.75", "Si#2": "0.00 -0.52 -0.60", "Si#3": "0.08 -0.03 0.03"}, "changes_of_bonds_with_those_moves": {"F#1–Si#2": 1.8}, "direction_of_F#1's_move": "42° from the c axis", "isotopes_in_r²SCAN": [{"change": "³⁰Si in place of ²⁸Si at Si#2", "wavenumber_cm⁻¹": 898, "shift_cm⁻¹": -13.4}], "by_method_cm⁻¹": {"r²SCAN": 911, "HSE06": 925, "PBEsol": 895, "RPBE": 882}, "methods'_range_as_%_of_their_mean": 4.8}], "light_atoms_in_r²SCAN": [{"atom": "F#1", "neighbours_Å": {"Si#2": 1.586}, "principal_axes": [{"axis": "0.03 0.67 0.74", "force_constant_eV/Å²": 34.6, "own_wavenumber_cm⁻¹": 704, "quartiles_cm⁻¹": [350, 740, 910]}, {"axis": "0.77 0.46 -0.45", "force_constant_eV/Å²": 3.87, "own_wavenumber_cm⁻¹": 235, "quartiles_cm⁻¹": [120, 190, 250]}, {"axis": "-0.64 0.58 -0.50", "force_constant_eV/Å²": 3.34, "own_wavenumber_cm⁻¹": 219, "quartiles_cm⁻¹": [100, 140, 270]}]}], "bonds_by_method_Å": {"F#1–Si#2": {"r²SCAN": 1.586, "HSE06": 1.581, "PBEsol": 1.595, "RPBE": 1.603}}, "host_crystal": {"primitive_cell_Å": ["4.9192 0.0000 0.0000", "-2.4596 4.2602 0.0000", "0.0000 0.0000 5.4160"], "supercell_matrices": {"72 sites": [[-1, -2, -1], [1, 2, -1], [2, 0, -1]]}}, "run_times": ["r²SCAN relaxation, force constants and local modes, in VASP, in the small cell (71 atoms): 3,199 s on 16 vCPUs (AMD EPYC).", "HSE06 relaxation and displacements, in VASP, in the small cell (71 atoms): 3,262 s on 32 vCPUs (AMD EPYC).", "PBEsol relaxation and displacements, in VASP, in the small cell (71 atoms): 747 s on 16 vCPUs (Intel Xeon).", "RPBE relaxation and displacements, in VASP, in the small cell (71 atoms): 642 s on 16 vCPUs (AMD EPYC).", "r²SCAN single point at another spin, in VASP, in the small cell (71 atoms): 98 s on 16 vCPUs (AMD EPYC)."]}